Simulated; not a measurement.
{"material": "P6₃/mmc BaNiO₃(10-10) on Ibam SiS₂(100)", "family": "junctions of semiconductors and insulators", "design": {"substrate": "SiS2", "film": "BaNiO3", "fit": 1}, "method": "One abrupt interface between two stoichiometric slabs in vacuum, at 0 K, with the film strained to the substrate. Indices are on the axes of each space group's standard setting. Each crystal was relaxed beforehand in r²SCAN+rVV10 in VASP. The learned potential PET-MAD ranked its faces and endings, and with D3 chose the arrangement, and but for magnetic metals and some other magnets set the film's thinning and inner displacements and each slab's far face, which DFT holds as they are. r²SCAN+rVV10 in our DFT code (PAW, 480 eV, dipole correction) relaxed up to 6 Å on each side of the interface, and the same atoms of each slab alone, for up to three pairs of endings. The values are those of the pair with the highest work of separation less the cost of its two cuts, which is the potential's less what the bare slabs gain in DFT. Band edges are those of the unstrained bulk crystals in HSE06, plus any spin–orbit shift from r²SCAN in VASP, lined up by the atoms' potentials in each slab's middle, and followed to the interface along any field there.", "check_against_measurements": {"summary": "The valence offsets were compared with published measurements on 103 pairs, whatever face was measured, and the conduction offsets on 40, many of them derived from measured gaps. They were 0.91 and 0.93 eV off (root mean square). Half of the valence offsets were within 0.38 eV, but 19 missed by over 1 eV, and the worst by 3.9 eV. Sorted afterwards, those with a face that is said to be made neutral by a partly filled plane, or with a warning of a field, did no better than predicting no change, and those with a gap of over 6 eV were about 1.2 eV off. The work and the dipole are unchecked. About a fifth of the library was added after this comparison: most of its magnets, ordered alloys and semimetals, every crystal of over 24 atoms, and those with Pr, Nd or a noble gas.", "properties": {"valence offset": {"bar": "missed, with a mean error in a change of 0.92 eV, against a bar of 0.35 and 1.76 for predicting no change", "least_change_taken_as_resolved": "0.95 eV"}, "conduction offset": {"bar": "missed, with a mean error in a change of 0.70 eV, against a bar of 0.35 and 1.42 for predicting no change", "least_change_taken_as_resolved": "0.95 eV"}}}, "known_limit": "Our DFT code often warns that a k-mesh, which is shifted off Γ, lacks the crystal's symmetry. For 107 bulk crystals with that warning, the HSE06 gaps were within 0.1 eV of VASP's. Its effect on the slabs is untested.", "warnings": ["Nothing tests how far the two crystals would react in time, or whether this interface could be grown. Other faces, endings or oxygen contents can give very different values."], "substrate": {"formula": "SiS2", "space_group": "Ibam", "lattice_lengths_A": [5.58, 9.494, 5.525], "face": "(100)", "cells_in_the_ending": 1, "outer_planes_before_relaxing": "S₂, Si₂ at 1.2 Å, S₂ at 2.3 Å, S₂ at 2.8 Å", "on_the_relaxed_bare_face": "each element's outermost atom lies at a depth of 0.0 Å for S and 1.2 Å for Si", "hse06_gap_eV": 3.88, "r2scan_rvv10_gap_without_spin_orbit_coupling_eV": 3.13, "spin_orbit_coupling_included": false, "bare_ionisation_energy_eV": 6.87, "bare_electron_affinity_eV": 3.0}, "film": {"formula": "BaNiO3", "space_group": "P6_3/mmc", "lattice_lengths_A": [5.616, 5.616, 4.764], "face": "(10-10)", "cells_in_the_ending": 1, "outer_planes_before_relaxing": "BaO, O₂ at 0.9 Å, Ni₂ at 1.6 Å, O₂ at 2.3 Å", "on_the_relaxed_bare_face": "each element's outermost atom lies at a depth of 0.0 Å for Ba, 0.0 Å for O and 1.4 Å for Ni", "note": "The lattice lengths are the unstrained crystal's, and the bare levels the strained film's.", "hse06_gap_eV": 3.2, "r2scan_rvv10_gap_without_spin_orbit_coupling_eV": 1.62, "spin_orbit_coupling_included": true, "bare_ionisation_energy_eV": 5.2, "bare_electron_affinity_eV": 2.01}, "fit": "2 cells of BaNiO₃(10-10) on 1 of SiS₂(100), with [1-210] along [001], in 52.4 Å² and 142 atoms; the film is strained by −0.4% and −1.6% in the plane and +0.8% along its normal", "values": {"valence_offset_eV": 1.54, "conduction_offset_eV": 0.86, "work_of_separation_J_per_m2": 0.16, "shortest_distance_across_A": 3.18, "interface_dipole_eV": -0.13, "alignment": "staggered (type II), with the lower conduction edge in SiS₂ and the higher valence edge in BaNiO₃"}, "standard_errors": {}, "definitions": {"valence_offset_eV": "The film's valence edge less the substrate's.", "conduction_offset_eV": "The film's conduction edge less the substrate's.", "work_of_separation_J_per_m2": "The energy to part the interface into two relaxed slabs, with the film still strained.", "shortest_distance_across_A": "The shortest distance between an atom of the substrate and one of the film.", "interface_dipole_eV": "How far joining raises the film's levels against the substrate's, from where a common vacuum level puts them."}, "search": ["the learned potential PET-MAD, with D3's dispersion, relaxed 32 placings, and has a work of separation of 0.21 J/m² for this one", "SiS₂ ends, before relaxing and in one cell of its face, in S₂, Si₂ at 1.2 Å, S₂ at 2.3 Å, S₂ at 2.8 Å", "BaNiO₃ ends, before relaxing and in one cell of its face, in BaO, O₂ at 0.9 Å, Ni₂ at 1.6 Å, O₂ at 2.3 Å"], "other_endings": [], "bonding": "shortest distance across 3.18 Å (O–S, the film's atom first); contacts within 1.17 times their covalent radii and 0.7 Å of both atoms' shortest: Ba–S 3.8 per nm² at 3.50–3.63 Å", "structure": {"cell_A": [[5.525, 0.0, 0.0], [0.0, 9.494, 0.0], [0.0, 0.0, 60.48]], "symbols": "S S Si Si S S S S Si Si S S S S Si Si S S S S Si Si S S S S Si Si S S S S Si Si S S S S Si Si S S Ba O O O Ni Ni O O O Ba Ba O O O Ni Ni O O O Ba Ba O O O Ni Ni O O O Ba Ba O O O Ni Ni O O O Ba Ba O O O Ni Ni O O O Ba Ba O O O Ni Ni O O O Ba Ba O O O Ni Ni O O O Ba Ba O O O Ni Ni O O O Ba Ba O O O Ni Ni O O O Ba Ba O O O Ni Ni O O O Ba", "substrate_atoms": 42, "positions_from_the_learned_potential_A": [[2.78, 8.35, 7.93], [0.02, 1.13, 7.94], [1.4, 9.48, 9.1], [4.16, 9.48, 9.1], [2.78, 1.13, 10.26], [0.02, 8.33, 10.25], [0.01, 3.62, 10.8], [2.77, 5.87, 10.8], [4.15, 4.74, 11.97], [1.39, 4.74, 11.97], [0.01, 5.87, 13.14], [2.77, 3.61, 13.13], [2.76, 8.37, 13.6], [-0.0, 1.13, 13.6], [1.38, 0.0, 14.77], [4.14, 0.0, 14.77], [2.76, 1.13, 15.94], [-0.0, 8.37, 15.94], [-0.0, 3.62, 16.39], [2.76, 5.88, 16.39], [4.14, 4.75, 17.56], [1.38, 4.75, 17.56], [-0.0, 5.88, 18.73], [2.76, 3.62, 18.73], [2.76, 8.37, 19.18], [-0.0, 1.13, 19.18], [1.38, 0.0, 20.35], [4.14, 0.0, 20.35], [2.76, 1.13, 21.52], [-0.0, 8.37, 21.52], [5.43, 3.56, 21.97], [2.67, 5.84, 21.98], [4.05, 4.69, 23.13], [1.28, 4.7, 23.13], [5.42, 5.82, 24.31], [2.66, 3.58, 24.32], [2.62, 8.53, 24.67], [5.36, 1.34, 24.98], [1.22, 0.03, 25.92], [3.99, 0.04, 25.96], [2.59, 0.96, 27.29], [5.37, 8.24, 26.93], [1.65, 5.84, 52.55], [4.41, 5.84, 52.54], [3.14, 3.47, 51.81], [0.16, 3.47, 51.81], [4.41, 4.65, 51.12], [4.41, 2.28, 51.12], [0.14, 5.84, 50.39], [3.16, 5.84, 50.38], [4.41, 3.47, 49.65], [1.65, 3.47, 49.41], [4.41, 5.84, 47.8], [1.65, 5.84, 47.61], [0.41, 3.46, 46.89], [2.89, 3.48, 46.89], [1.65, 4.66, 46.16], [1.65, 2.28, 46.16], [2.89, 5.85, 45.44], [0.41, 5.84, 45.44], [1.65, 3.47, 44.72], [4.41, 3.47, 44.53], [1.65, 5.84, 42.9], [4.41, 5.84, 42.7], [3.17, 3.46, 41.99], [0.13, 3.48, 41.99], [4.41, 4.66, 41.26], [4.41, 2.28, 41.26], [0.13, 5.85, 40.53], [3.17, 5.84, 40.53], [4.41, 3.47, 39.82], [1.65, 3.47, 39.63], [4.41, 5.84, 37.99], [1.65, 5.84, 37.8], [0.41, 3.46, 37.08], [2.89, 3.48, 37.08], [1.65, 4.66, 36.36], [1.65, 2.28, 36.36], [2.89, 5.85, 35.63], [0.41, 5.84, 35.63], [1.65, 3.47, 34.91], [4.41, 3.46, 34.69], [1.65, 5.83, 33.1], [4.41, 5.85, 32.86], [3.16, 3.49, 32.12], [0.15, 3.49, 32.12], [4.41, 4.68, 31.39], [4.41, 2.3, 31.4], [0.15, 5.87, 30.71], [3.14, 5.86, 30.71], [4.41, 3.48, 29.98], [1.66, 3.44, 29.93], [1.65, 1.09, 52.55], [4.41, 1.09, 52.54], [3.14, 8.21, 51.81], [0.16, 8.21, 51.81], [4.41, 9.39, 51.12], [4.41, 7.03, 51.12], [0.14, 1.09, 50.39], [3.16, 1.09, 50.38], [4.41, 8.21, 49.65], [1.65, 8.21, 49.41], [4.41, 1.1, 47.8], [1.65, 1.1, 47.61], [0.41, 8.21, 46.89], [2.89, 8.22, 46.89], [1.65, 9.4, 46.16], [1.65, 7.03, 46.16], [2.89, 1.1, 45.44], [0.41, 1.09, 45.44], [1.65, 8.21, 44.72], [4.41, 8.22, 44.53], [1.65, 1.1, 42.9], [4.41, 1.1, 42.7], [3.17, 8.21, 41.99], [0.13, 8.22, 41.99], [4.41, 9.4, 41.26], [4.41, 7.03, 41.26], [0.13, 1.1, 40.53], [3.17, 1.09, 40.53], [4.41, 8.21, 39.82], [1.65, 8.22, 39.63], [4.41, 1.1, 37.99], [1.65, 1.1, 37.8], [0.41, 8.21, 37.08], [2.89, 8.22, 37.08], [1.65, 9.4, 36.36], [1.65, 7.03, 36.36], [2.89, 1.1, 35.63], [0.41, 1.09, 35.63], [1.65, 8.21, 34.91], [4.41, 8.2, 34.69], [1.65, 1.09, 33.11], [4.42, 1.12, 32.87], [3.15, 8.23, 32.14], [0.14, 8.23, 32.14], [4.41, 9.43, 31.41], [4.41, 7.04, 31.4], [0.16, 1.11, 30.71], [3.14, 1.12, 30.72], [4.4, 8.24, 30.0], [1.65, 8.23, 29.94]], "relaxed_positions_A": [[2.78, 8.35, 7.93], [0.02, 1.13, 7.94], [1.4, 9.48, 9.1], [4.16, 9.48, 9.1], [2.78, 1.13, 10.26], [0.02, 8.33, 10.25], [0.01, 3.62, 10.8], [2.77, 5.87, 10.8], [4.15, 4.74, 11.97], [1.39, 4.74, 11.97], [0.01, 5.87, 13.14], [2.77, 3.61, 13.13], [2.76, 8.37, 13.6], [0.0, 1.13, 13.6], [1.38, 0.0, 14.77], [4.14, 0.0, 14.77], [2.76, 1.13, 15.94], [0.0, 8.37, 15.94], [0.0, 3.62, 16.39], [2.76, 5.88, 16.39], [4.14, 4.75, 17.56], [1.38, 4.75, 17.56], [0.0, 5.88, 18.73], [2.76, 3.62, 18.73], [2.76, 8.37, 19.18], [0.0, 1.13, 19.18], [1.38, 0.0, 20.35], [4.14, 0.0, 20.35], [2.76, 1.13, 21.52], [0.0, 8.37, 21.52], [5.44, 3.56, 21.96], [2.68, 5.83, 21.97], [4.06, 4.69, 23.13], [1.29, 4.7, 23.13], [5.43, 5.82, 24.3], [2.67, 3.59, 24.32], [2.64, 8.52, 24.71], [5.37, 1.32, 25.0], [1.23, 0.03, 25.97], [4.0, 0.03, 26.01], [2.6, 0.98, 27.31], [5.39, 8.23, 26.97], [1.66, 5.84, 52.52], [4.42, 5.84, 52.5], [3.15, 3.47, 51.78], [0.16, 3.47, 51.78], [4.42, 4.65, 51.09], [4.42, 2.29, 51.09], [0.15, 5.84, 50.35], [3.16, 5.84, 50.35], [4.42, 3.47, 49.62], [1.65, 3.47, 49.37], [4.42, 5.84, 47.77], [1.65, 5.85, 47.57], [0.41, 3.46, 46.86], [2.89, 3.48, 46.86], [1.65, 4.66, 46.13], [1.65, 2.28, 46.13], [2.89, 5.85, 45.41], [0.41, 5.84, 45.4], [1.65, 3.47, 44.69], [4.42, 3.47, 44.5], [1.65, 5.84, 42.87], [4.42, 5.85, 42.67], [3.17, 3.46, 41.96], [0.13, 3.48, 41.96], [4.41, 4.66, 41.23], [4.41, 2.28, 41.23], [0.13, 5.85, 40.5], [3.17, 5.84, 40.5], [4.41, 3.47, 39.79], [1.65, 3.47, 39.59], [4.42, 5.84, 37.96], [1.65, 5.85, 37.77], [0.41, 3.46, 37.05], [2.89, 3.48, 37.05], [1.65, 4.66, 36.33], [1.65, 2.28, 36.33], [2.89, 5.85, 35.6], [0.41, 5.84, 35.6], [1.65, 3.47, 34.88], [4.41, 3.47, 34.66], [1.65, 5.84, 33.08], [4.41, 5.85, 32.85], [3.17, 3.48, 32.12], [0.14, 3.49, 32.11], [4.41, 4.68, 31.38], [4.42, 2.29, 31.38], [0.15, 5.86, 30.69], [3.15, 5.86, 30.7], [4.41, 3.48, 29.97], [1.65, 3.48, 29.95], [1.66, 1.09, 52.52], [4.42, 1.09, 52.5], [3.15, 8.21, 51.78], [0.16, 8.21, 51.78], [4.42, 9.39, 51.09], [4.42, 7.03, 51.09], [0.15, 1.09, 50.35], [3.16, 1.09, 50.35], [4.42, 8.21, 49.62], [1.65, 8.21, 49.37], [4.42, 1.1, 47.77], [1.65, 1.1, 47.57], [0.41, 8.21, 46.86], [2.89, 8.22, 46.86], [1.65, 9.4, 46.13], [1.65, 7.03, 46.13], [2.89, 1.1, 45.41], [0.41, 1.09, 45.4], [1.65, 8.22, 44.69], [4.42, 8.22, 44.5], [1.65, 1.1, 42.87], [4.42, 1.1, 42.67], [3.17, 8.21, 41.96], [0.13, 8.22, 41.96], [4.41, 9.4, 41.23], [4.41, 7.03, 41.23], [0.13, 1.1, 40.5], [3.17, 1.09, 40.5], [4.41, 8.22, 39.79], [1.65, 8.22, 39.59], [4.42, 1.1, 37.96], [1.65, 1.1, 37.77], [0.41, 8.21, 37.05], [2.89, 8.22, 37.05], [1.65, 9.4, 36.33], [1.65, 7.03, 36.33], [2.89, 1.1, 35.6], [0.41, 1.09, 35.6], [1.65, 8.22, 34.88], [4.41, 8.22, 34.67], [1.65, 1.1, 33.08], [4.42, 1.12, 32.85], [3.17, 8.23, 32.14], [0.13, 8.23, 32.13], [4.41, 9.42, 31.39], [4.41, 7.04, 31.4], [0.15, 1.11, 30.69], [3.15, 1.11, 30.7], [4.4, 8.23, 29.99], [1.65, 8.22, 29.99]], "largest_force_eV_per_A": 0.056}, "run_times": ["structure search with the learned potential PET-MAD and D3 (142 atoms): 412 s on 16 vCPUs (AMD EPYC).", "r²SCAN+rVV10 potentials and edges of a bulk crystal in our DFT code, 2 runs (6 to 10 atoms): 4 to 5 s each on 16 vCPUs (AMD EPYC).", "HSE06 band edges of a bulk crystal in our DFT code, 2 runs (6 to 10 atoms): 7 to 9 s each on 16 vCPUs (AMD EPYC).", "r²SCAN+rVV10 relaxation of a slab in our DFT code, 3 runs (42 to 142 atoms): 44 to 416 s each on 16 vCPUs (AMD EPYC).", "r²SCAN+rVV10 single point of a slab in our DFT code, 3 runs (42 to 142 atoms): 24 to 105 s each on 16 vCPUs (AMD EPYC, Intel Xeon)."]}